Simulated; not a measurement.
{"series": "Adsorption of the hydrides of group 15 on bare monoclinic HfO₂(-111), beyond DFT", "what_changes": "the element", "about": "These values are gathered from the members' own records, and the series may have further members that aren't given here. A pair of members is compared in the methods that have both. The methods disagree on it if two put it in opposite orders, each by more than any stated margin, and it's otherwise too close to tell if one is within that margin. Signs are counted likewise. A percentage is null where the mean size is within the margin. Agreement between methods doesn't show that they're right.", "quantities": [{"quantity": "adsorption energy, in eV", "methods_and_checks": ["Plane-wave PAW DFT, with one adsorbate in a periodic slab's cell. A learned potential proposed the poses, r²SCAN+rVV10 relaxed the best, and the other functionals took its lowest structure, which they relaxed again on metals and left as it was elsewhere, so another form may be lower in them. Each value is for the lowest structure found in which the adsorbate stays whole, counted from the clean slab and the free adsorbate, and is negative for binding. A member that reacted in every start, or in effect in its lowest structure, is missing. Reactions weren't searched for and no barrier was calculated, so a member with no remark on a lower product may be only metastable too. Members can also differ in their cell, as each one's coverage shows, and unlike surfaces in their slab's thickness and in how fully they're ended. The methods beyond DFT are single points on r²SCAN+rVV10's structures. The RPA takes the whole slab and PBEsol's orbitals, and rSE adds renormalised single excitations. A CCSD(T)-corrected value is RPA+rSE's on the slab, or failing that r²SCAN+rVV10's, plus CCSD(T)'s difference from it on a capped cluster."], "members": [{"member": "NH3", "note": "0.8 per nm²; N bonded to the surface's Hf at 2.35 Å, hydrogen-bonded; in RPA+rSE its class is unchecked against measurements", "RPA+rSE": -1.43, "RPA": -1.33, "r²SCAN+rVV10": -1.43, "rev-vdW-DF2": -1.29, "RPBE-D3": -1.21, "HSE06-D3": -1.39, "ωB97M-V": -1.44}, {"member": "PH3", "note": "0.8 per nm²; P bonded to the surface's Hf at 2.83 Å; in r²SCAN+rVV10 its class is unchecked against measurements; in RPA+rSE its class is unchecked against measurements", "RPA+rSE": -0.81, "RPA": -0.68, "r²SCAN+rVV10": -0.77, "rev-vdW-DF2": -0.68, "RPBE-D3": -0.65, "HSE06-D3": -0.86, "ωB97M-V": -0.76}], "agreement": {"margin": 0.05, "all methods": {"on_each_member's_sign": {"agree": 2, "disagree": 0}, "on_each_pair's_order": {"agree": 1, "disagree": 0}}, "RPA against RPA+rSE": {"on_each_member's_sign": {"agree": 2, "disagree": 0}, "on_each_pair's_order": {"agree": 1, "disagree": 0}, "mean_difference": 0.115, "mean_absolute_difference_as_percent_of_the_mean_size": 10.3, "mean_absolute_difference_in_changes_between_members_as_percent_of_their_mean_size": 4.8}, "r²SCAN+rVV10 against RPA+rSE": {"on_each_member's_sign": {"agree": 2, "disagree": 0}, "on_each_pair's_order": {"agree": 1, "disagree": 0}, "mean_difference": 0.02, "mean_absolute_difference_as_percent_of_the_mean_size": 1.8, "mean_absolute_difference_in_changes_between_members_as_percent_of_their_mean_size": 6.5}, "rev-vdW-DF2 against RPA+rSE": {"on_each_member's_sign": {"agree": 2, "disagree": 0}, "on_each_pair's_order": {"agree": 1, "disagree": 0}, "mean_difference": 0.135, "mean_absolute_difference_as_percent_of_the_mean_size": 12.1, "mean_absolute_difference_in_changes_between_members_as_percent_of_their_mean_size": 1.6}, "RPBE-D3 against RPA+rSE": {"on_each_member's_sign": {"agree": 2, "disagree": 0}, "on_each_pair's_order": {"agree": 1, "disagree": 0}, "mean_difference": 0.19, "mean_absolute_difference_as_percent_of_the_mean_size": 17.0, "mean_absolute_difference_in_changes_between_members_as_percent_of_their_mean_size": 9.7}, "HSE06-D3 against RPA+rSE": {"on_each_member's_sign": {"agree": 2, "disagree": 0}, "on_each_pair's_order": {"agree": 1, "disagree": 0}, "mean_difference": -0.005, "mean_absolute_difference_as_percent_of_the_mean_size": 4.0, "mean_absolute_difference_in_changes_between_members_as_percent_of_their_mean_size": 14.5}, "ωB97M-V against RPA+rSE": {"on_each_member's_sign": {"agree": 2, "disagree": 0}, "on_each_pair's_order": {"agree": 1, "disagree": 0}, "mean_difference": 0.02, "mean_absolute_difference_as_percent_of_the_mean_size": 2.7, "mean_absolute_difference_in_changes_between_members_as_percent_of_their_mean_size": 9.7}}}]}